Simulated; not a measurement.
{"reaction": "Rh(Me-amd)(CO)2 + AlH3 → RhH(CO)2 + AlH2(Me-amd)", "what": "Exchange of ligands in the gas: Me-amd on Rh changes places with H on the Al of AlH3.", "abbreviations": {"Me-amd": "N,N'-dimethylacetamidinate, C4H9N2"}, "about": "One reaction of two uncharged molecules in the gas. The first is a precursor for atomic layer or chemical vapour deposition, a fragment of one or the product of its earlier exchanges, and the other a co-reactant, etchant, by-product or radical that it may meet. Such reactions run where doses overlap, and are only analogues of those on a surface. The reaction was listed by rule, so the same pair may react faster in another way, and its molecules may never have been made. Each is taken as a monomer, though some, such as BH3 and many of Al's, dimerise. Formulas show which atoms are joined, and no multiple bonds.", "method": {"program": "PySCF 2.15.1, in Gaussian basis sets with density fitting. Elements beyond Kr have scalar-relativistic core potentials, and lighter ones no relativity.", "search": "The learned potential OrbMol-v2 searched each molecule's shapes, conformers and spins. It sought the path from random guesses with the bonds half made, and by drawing the free molecules together, and followed each saddle down on both sides. Isomers of one complex are taken to interconvert freely.", "structures": "The lowest few forms of each molecule and the lowest path's saddles were relaxed in ωB97X-D3(BJ), in def2-TZVP with def2-SVP on C and H. So were that path's intermediates, and the reactants' complex and the deepest one where the potential binds them by over 34 kJ/mol, in one whole spin. That functional also gave the harmonic vibrations (by finite differences), the dipoles, the Mayer bond orders and the Hirshfeld charges, whose free atoms are spherical, spin-restricted Hartree–Fock ones.", "energies": "Single points on those structures in def2-TZVPD, with no counterpoise correction. ωB97M-V is the main method, and each molecule has the spin that is lowest in it. Open shells are unrestricted, and so is a singlet saddle, pair's complex or molecule with a partly filled d shell, where ωB97X-D3(BJ) finds that lower. Those states were tested for stability only in that functional, from which the others start. The d⁰ molecules of Cr, Ru and Os were tested too, unless a doubt says otherwise, but are taken as open shells only where all four functionals prefer that by 8 kJ/mol or more, since exact exchange favours it. Other singlet molecules are restricted and untested. r²SCAN has no exact exchange, and usually puts barriers too low. Spin–orbit coupling is left out, but for the levels of free O, OH and halogen atoms, which are from separate first-order PBE0 runs in our DFT code.", "thermal_terms": "Ideal gases at 1 bar, of rigid rotors with unscaled harmonic vibrations, each in one conformer. The entropy of modes under about 100 cm⁻¹ is damped by Grimme's formula. All the methods share these terms.", "rates": "Transition-state theory from the free reactants over each saddle, with Eckart's tunnelling. That is in series with their meeting, as hard spheres 5 Å across, and with the products' parting, by detailed balance with such a meeting (or for a single product, with its falling apart at kT/h). They're forward rates, in the limit of high pressure, with any complex in a steady state. An error of 10 kJ/mol changes one eightfold at 300 °C. The shared entropies' error can be tenfold too, and isn't in the spread."}, "known_errors": ["Against measurements on small molecules, ωB97M-V missed three of our five marks. Its reaction enthalpies are off by 7 kJ/mol on average (8%) in 27 cases with no transition metal, which passed, and by 20 (24%) in 14 with one, which missed. Its 16 rates of abstraction are off threefold on average, which passed. Its 12 other rates are off twentyfold, and their changes between like cases by 106%, which missed. The worst are its only two of transition metals: Ti(NMe2)4 with NH3 is ten million times too slow, for no known reason, and Fe(CO)4 with H2, which changes spin, 20,000 times too fast. Its 20 activation energies are off by 7 kJ/mol (42%), which missed. In that order CCSD(T), which lacks that Ti case, is off by 6%, 16%, elevenfold, eightfold and 21%. Four more cases have no calculated rate. Nearly all the rates are of silanes and germanes, and none is of Mo, W, Ru, Rh or Ir, nor of an exchange between centres, a silylation, an addition to an oxo or a transfer of O.", "In 47 random cases with a rate, most of them small, a separate search from other random starts gave one over ten times higher in 1 (2%), by 300,000 times, and over ten times lower in 2.", "DFT refines only the potential's lowest saddle for a stage, unless that fails. "], "molecules": {"Rh(Me-amd)(CO)2": {"spin": "singlet", "reacting_bonds": ["Rh–N 2.07 Å, order 0.47; summed over that group's 2 donor atoms, 0.93"], "charges_e": ["Rh +0.22"], "dipole_D": 3.68, "symmetry_number": 1}, "AlH3": {"spin": "singlet", "reacting_bonds": ["Al–H 1.59 Å, order 0.95"], "charges_e": ["Al +0.49"], "dipole_D": 0.0, "symmetry_number": 6}, "RhH(CO)2": {"spin": "singlet", "reacting_bonds": ["Rh–H 1.52 Å, order 0.92"], "charges_e": ["Rh +0.08"], "dipole_D": 1.56, "symmetry_number": 1}, "AlH2(Me-amd)": {"spin": "singlet", "reacting_bonds": ["Al–N 1.93 Å, order 0.66; summed over that group's 2 donor atoms, 1.31"], "charges_e": ["Al +0.39"], "dipole_D": 4.77, "symmetry_number": 2}}, "reaction_enthalpy_at_298_K_kJ_mol": {"ωB97M-V": -69.7, "PW6B95-D3(BJ)": -72.8, "PBE0-D3(BJ)": -66.9, "r²SCAN-D4": -54.9, "range": "17.9 kJ/mol, 27% of their mean size", "signs": "agree"}, "of_which_zero_point_kJ_mol": 3.7, "reaction_entropy_at_298_K_J_mol_K": 38.9, "ωB97M-V_reaction_free_energy_at_1_bar_kJ_mol": {"100 °C": -84.6, "200 °C": -89.1, "300 °C": -93.8, "400 °C": -98.4}, "paths": [{"whole_spin": "singlet", "tries": 64, "path": "The lowest found. A lower one may exist.", "stages": [{"no_barrier": "On the potential the free reactants can fall together into an intermediate with both the old and the new bonds with no barrier. ωB97X-D3(BJ) single points at 21 places on that approach, from +3 to -240 kJ/mol over those molecules in their lowest spins, show none over 4 kJ/mol, though one between two of them wouldn't show, and that functional and basis tend to bind more than ωB97M-V does."}, {"no_saddle_in_DFT": "The potential has one between an intermediate with both the old and the new bonds and the products' complex. DFT converged no saddle from it.", "electronic_energy_of_the_potentials_saddle_over_the_free_reactants_kJ_mol": {"ωB97M-V": -178.3, "PW6B95-D3(BJ)": -180.4, "PBE0-D3(BJ)": -176.8, "r²SCAN-D4": -173.0, "range": "7.4 kJ/mol, 4% of their mean size", "signs": "agree"}}], "lowest_complexes_found": [{"what": "the products' complex", "enthalpy_over_the_free_reactants_at_298_K_kJ_mol": {"ωB97M-V": -252.0, "PW6B95-D3(BJ)": -251.8, "PBE0-D3(BJ)": -254.0, "r²SCAN-D4": -246.9, "range": "7.1 kJ/mol, 3% of their mean size", "signs": "agree"}, "entropy_at_298_K_J_mol_K": -138.4, "parting": ["Rh–N 3.63 Å, order 0.00", "Al–H 1.88 Å, order 0.35"], "forming": ["Rh–H 1.66 Å, order 0.55", "Al–N 1.94 Å, order 0.68; summed over that group's 2 donor atoms, 1.35"], "other_bonds_between_the_two": ["Rh–Al 2.50 Å, order 0.49", "Rh–H 1.66 Å, order 0.55"], "charge_on_the_first_reactants_atoms_e": 0.04}, {"what": "an intermediate with both the old and the new bonds", "enthalpy_over_the_free_reactants_at_298_K_kJ_mol": {"ωB97M-V": -209.7, "PW6B95-D3(BJ)": -208.8, "PBE0-D3(BJ)": -212.2, "r²SCAN-D4": -209.9, "range": "3.4 kJ/mol, 2% of their mean size", "signs": "agree"}, "entropy_at_298_K_J_mol_K": -160.9, "parting": ["Rh–N 2.07 Å, order 0.38", "Al–H 1.83 Å, order 0.36"], "forming": ["Rh–H 1.65 Å, order 0.58", "Al–N 1.90 Å, order 0.75; summed over that group's 2 donor atoms, 0.77"], "other_bonds_between_the_two": ["Rh–Al 2.57 Å, order 0.43"], "charge_on_the_first_reactants_atoms_e": 0.17}]}], "rates": {"no_saddle": "The methods enter only by the reaction's free energy, so their agreement says nothing of the rate's error.", "°C": [100, 200, 300, 400], "log10_rate_constant_cm3_per_molecule_and_s": {"hard spheres": [-9.4, -9.3, -9.3, -9.2]}, "ωB97M-V_log10_chance_per_collision": [0.0, 0.0, 0.0, 0.0], "ωB97M-V_limited_at_300_°C_by": "the reactants' meeting, so this is only a ceiling, and the need to line up can make the real rate far lower"}, "doubts": ["Some of these results are doubtful; see the notes after them."], "notes_on_the_results": {"doubts": ["A stage of the singlet path has no saddle in DFT, and its rate takes that stage to be no bottleneck.", "At 100 °C and 1 bar a complex's free energy in ωB97M-V is 115 kJ/mol under both the free reactants' and the products'. So once collisions have cooled it the pair can be held there, and the products may come far more slowly than this rate, which counts only free reactants."]}, "run_times": ["search over shapes, conformers and spins, with the learned potential OrbMol-v2, 4 runs (4 to 20 atoms): 13 to 113 s each on 4 vCPUs (AMD EPYC, Intel Xeon).", "ωB97X-D3(BJ) relaxations and vibrations, and single points in four functionals, in PySCF, 2 runs (6 to 20 atoms): 927 to 1,319 s each on 16 vCPUs (AMD EPYC).", "ωB97X-D3(BJ) relaxations and vibrations, and single points in four functionals, in PySCF (4 atoms): 15 s on 4 vCPUs (AMD EPYC).", "ωB97X-D3(BJ) relaxations and vibrations, and single points in four functionals, in PySCF (18 atoms): 663 s on 8 vCPUs (AMD EPYC).", "search for a reaction's path, with the learned potential OrbMol-v2 (24 atoms): 750 s on 16 vCPUs (AMD EPYC).", "ωB97X-D3(BJ) single points along a path, in PySCF (24 atoms): 1,090 s on 16 vCPUs (AMD EPYC).", "ωB97X-D3(BJ) saddle search and vibrations, and single points in four functionals, in PySCF (24 atoms): 11,393 s on 16 vCPUs (AMD EPYC).", "ωB97X-D3(BJ) relaxation of a complex, its vibrations, and single points in four functionals, in PySCF, 3 runs (24 atoms): 2,389 to 8,086 s each on 16 vCPUs (AMD EPYC)."]}